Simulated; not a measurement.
{"formula": "Ba2Pt3ZnSi4", "space_group": "P-4m2", "property": "plasma frequency and Fermi velocity", "method": {"name": "r²SCAN", "program": "The DFT code and BoltzTraP2 26.3.1", "known_error": "In our tests on 28 metals, its plasma frequencies missed the measured ones by 13% in the median and were mostly too high, most of all in the magnets Fe and FeSn, at 1.7 and 2.6 times the measured."}, "notes": ["BoltzTraP2 interpolated the bands from 1680 irreducible k-points. The sums over the Fermi surface are at 300 K, without spin–orbit coupling. The plasma frequency is Drude's, unscreened. All electrons are taken to have one mean free path λ, which isn't calculated. Correlations that make electrons heavier are left out."], "structure": {"cell": {"a": 4.405, "c": 10.174}, "sites": [["Ba", "2g", 0, 0.5, 0.2508], ["Pt", "1a", 0, 0, 0], ["Pt", "2g", 0, 0.5, 0.614], ["Zn", "1b", 0.5, 0.5, 0], ["Si", "1c", 0.5, 0.5, 0.5], ["Si", "1d", 0, 0, 0.5], ["Si", "2g", 0, 0.5, 0.8714]], "relaxed_in": "r²SCAN", "starting_structure": "a guess, made by putting other elements into a known structure and scaling its cell"}, "values": {"plasma_frequency_eV": 4.47, "rms_fermi_velocity_1e5_m_per_s": 5.89, "resistivity_times_mean_free_path_1e-16_ohm_m2": 15.1, "lowest_plasma_frequency_eV": 3.17, "highest_plasma_frequency_eV": 5.0, "resistivity_times_mean_free_path_along_best_axis_1e-16_ohm_m2": 12.3, "resistivity_times_mean_free_path_along_worst_axis_1e-16_ohm_m2": 27.7}, "ground_state": {"method": "r²SCAN", "program": "dft", "energy_above_hull_meV_per_atom": 121, "magnetic_order": "none"}, "notes_on_the_results": {"notes": ["The plasma frequency is 5.00 eV in the ab plane and 3.17 along c, with a root mean square of 4.47. On their own k-mesh, these sums have 0.44 states per eV and atom at the Fermi level.", "The resistivity times λ is 12.3 × 10⁻¹⁶ Ω m² in the ab plane and 27.7 along c, with a harmonic mean of 15.1."]}, "run_times": {"this_property": ["r²SCAN single point with band energies (10 atoms, 256 k-points, bands at 50 k-points): 29 s on 4 vCPUs (AMD EPYC).", "r²SCAN single point with band energies, 9 runs (10 atoms, 256 k-points): from 13 s (bands at 115 k-points) to 58 s (bands at 840 k-points) on 16 vCPUs, summing to 3.7 min.", "BoltzTraP2, band interpolation and Boltzmann transport, 5 runs (10 atoms): from 6 s (7 bands, 50 irreducible k-points) to 26 s (8 bands, 1,680 irreducible k-points) on 4 vCPUs (AMD EPYC), summing to 55 s.", "Together these used 64 vCPU-minutes."]}}